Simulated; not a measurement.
{"property": "cleavage with guests", "host": "Mo", "host_structure": "bcc", "plane": "(1 0 0)", "guest": "W on Mo sites", "coverage": "2.52 per nm², which is 1 in 4 of the plane's own cells", "series": ["The cleavage of bcc Mo on (1 0 0), with guests on Mo sites, 1 in 4 cells", "The cleavage of bcc Mo on (1 0 0), with W on Mo sites"], "definition": "The guests lie in an ordered sheet at the cut. The work of separation is the energy to part the crystal at a cut, per unit area, and so is the sum of the two new faces' energies. The rigid one moves the two sides apart with no atom relaxed, and the traction is its slope with the opening. The relaxed work's change for each guest is the guest's energy on the new face less that in the crystal, which is the segregation energy in Rice and Wang's theory of embrittlement. A negative one weakens the crystal. The number of guests is fixed, as in a fast fracture, and every cell is neutral. The relaxed work takes them from their lowest form in the crystal to their lowest on a face, and the rigid one parts the crystal as it has relaxed around them. The rigid values are those of one cut. The cut one layer further along, or one that leaves the guests on the other half, can be weaker. Other defects of the same atoms in the crystal, such as an interstitial guest beside a vacancy, weren't searched, and may be lower. The z axis is the plane's normal, so a slab's upper face is (1 0 0).", "method": "r²SCAN in VASP 6.6.1 (a patched build), on 40 sites that are 15.8 Å thick, in a cell of 6.30 × 6.30 Å, with about 12.5 Å of vacuum once they're apart. The learned potential PET-MAD ranked the plane's cuts, of which r²SCAN's lowest was taken, and searched the clean faces for a reconstruction in this cell. It then relaxed the guest from the faces' outermost Mo sites, and from each sort of Mo site in the crystal, in 22 relaxations. r²SCAN relaxed the lowest forms, and every value and structure here is DFT's. In the crystal the plane's lattice and the cell's lean were held, and its height relaxed on the coarser mesh, so the traction at no opening isn't quite zero. Moments were tried with the guest in the crystal and on a face. In the guest's relaxations, the host's own atoms were given moments only on a face whose clean form has some. Proposed forms in which a layer peels off, or a whole dense plane of a clean face slides onto other sites, were left out, since in a metastable crystal they begin another phase. The slab's middle, with 8 of its atoms, was held as in the crystal. The rest was relaxed on 18 k-points, and the energy is on 49 k-points, with Methfessel–Paxton smearing of 0.16 eV and, where its faces differ, a dipole correction. A relaxation had that only if the slab has a gap and its two vacuum levels differ by over 1 eV. The closed cell has the same points in the plane, and its cut was opened by lengthening its third vector, with fewer points along that as it opens, which can move the curve's tail by up to 3% of the work. All values are from plane waves to 600 eV and the PAW datasets Mo_sv_GW and W_sv_GW. Stresses were corrected for the basis's Pulay stress. Moments, parallel on each face, were tried on any d elements among the atoms that lose bonds. A magnetic state is given if it's over 4 meV lower, so where moments are just setting in, a traction can be too high by a few per cent of the peak. PBEsol, RPBE and r²SCAN+rVV10 repeated the key energies, and the traction at r²SCAN's peak, as single points on its structures, strained to their own lattices, but for r²SCAN+rVV10, which is on r²SCAN's. The other functionals had the starting moments of r²SCAN's magnetic states, and tried no others. Bader's charges are from critic2. Neighbours are listed out to 3.33 Å, or to 1.22 times the nearest one's distance if that is more, and gaps are those on the k-mesh. There is no spin–orbit coupling, zero-point motion or temperature.", "known_errors": "On the cases calculated so far, the main method missed its check against published measurements, most of them taken from abstracts or at second hand: against solutes' measured enthalpies of segregation to elements' surfaces, the sign was right in 63 of 69. The size was off by 85% (0.33 eV) at the median of 30, and typically 1.7 times the measured one, and the order was right in 87% of the pairs whose measurements differ by over 30%. In a few tests, a finer k-mesh, a thicker slab or single points in a second code, our DFT code, moved a guest's change in the relaxed work by about 0.01 eV, or under 1% of its cell's work. A harder search of 9 random cases moved none by over 0.01 eV. Those forms are included, but a face, or a guest on a site, may have a lower one too. The changes in the rigid work and the traction depend far more on the guest's form, and on how it lies to the cut: with N in AlN, two equally low forms give the first as 0.0 and −1.0 eV. ", "doubts": ["Some of these results are doubtful; see the notes after them."], "change_in_the_relaxed_work_eV_per_guest": {"r2SCAN": 0.45, "PBEsol": 0.4, "RPBE": 0.41, "r2SCAN+rVV10": 0.47}, "agreement_on_that_change": "The methods agree on the sign. They span 0.07 eV, or 16% of their mean size.", "change_in_the_relaxed_work_percent": {"r2SCAN": 2.7, "PBEsol": 2.3, "RPBE": 2.7, "r2SCAN+rVV10": 2.5}, "change_in_the_rigid_work_eV_per_guest": {"r2SCAN": 0.54, "PBEsol": 0.45, "RPBE": 0.48, "r2SCAN+rVV10": 0.55}, "change_in_the_peak_traction_percent": {"r2SCAN": 3.3, "PBEsol": 2.8, "RPBE": 3.2, "r2SCAN+rVV10": 3.1}, "agreement_on_the_traction's_change": "The methods agree on the sign. They span 0.5 percentage points, or 16% of their mean size.", "relaxed_work_of_separation_J_per_m2": {"with_guests": {"r2SCAN": 6.99, "PBEsol": 7.25, "RPBE": 6.12, "r2SCAN+rVV10": 7.67}, "clean": {"r2SCAN": 6.81, "PBEsol": 7.08, "RPBE": 5.96, "r2SCAN+rVV10": 7.48}}, "peak_traction_GPa": {"with_guests": {"r2SCAN": 44.3, "PBEsol": 43.4, "RPBE": 38.4, "r2SCAN+rVV10": 46.0}, "clean": {"r2SCAN": 42.9, "PBEsol": 42.2, "RPBE": 37.1, "r2SCAN+rVV10": 44.6}}, "cut": {"bonds_broken_in_the_cell": "16 Mo–Mo of 2.73 Å, 8 Mo–Mo of 3.15 Å", "outermost_atoms": "4 Mo on both faces", "gap_between_its_atomic_planes_ang": 1.58}, "perfect_crystal_r2SCAN": {"space_group": "Im-3m (229)", "conventional_cell_to_which_the_indices_refer": {"a_ang": 3.151}, "atoms": [{"element": "Mo", "neighbours_ang": "8 Mo at 2.729, 6 Mo at 3.151", "bader_charge_e": 0.0}]}, "guest_in_the_crystal_r2SCAN": {"distance_from_the_cut's_middle_ang": 0.79, "neighbours_ang": "8 Mo at 2.731, 6 Mo at 3.151", "bader_charge_e": -0.18, "expansion_along_the_normal_ang": 0.01, "starts_on_the_coarser_mesh": [{"start": "one of the search's", "ended": "as the one given"}], "structure": {"cell_ang": [[6.303, 0.0, 0.0], [0.0, 6.303, 0.0], [0.0, 0.0, 15.762]], "atoms_ang": ["Mo 1.575 -1.575 0.789", "Mo 3.151 -3.151 2.363", "Mo 4.727 -4.727 3.941", "Mo 6.303 -6.303 5.517", "Mo 7.879 -7.879 7.093", "Mo 9.454 -9.454 8.670", "Mo 11.030 -11.030 10.245", "Mo 12.606 -12.606 11.819", "Mo 14.180 -14.180 13.397", "Mo 1.575 1.575 0.789", "Mo 3.151 0.000 2.366", "Mo 4.727 -1.576 3.941", "Mo 6.303 -3.151 5.517", "Mo 7.879 -4.727 7.093", "Mo 9.454 -6.303 8.669", "Mo 11.030 -7.878 10.245", "Mo 12.606 -9.454 11.820", "Mo 14.180 -11.031 13.397", "Mo 15.757 -12.606 14.974", "Mo 4.728 -1.575 0.789", "Mo 6.303 -3.151 2.366", "Mo 7.878 -4.727 3.941", "Mo 9.454 -6.303 5.517", "Mo 11.030 -7.879 7.093", "Mo 12.606 -9.454 8.669", "Mo 14.181 -11.030 10.245", "Mo 15.757 -12.606 11.820", "Mo 17.334 -14.180 13.397", "Mo 18.908 -15.757 14.974", "Mo 4.728 1.575 0.789", "Mo 6.303 0.000 2.367", "Mo 7.878 -1.576 3.941", "Mo 9.454 -3.151 5.516", "Mo 11.030 -4.727 7.093", "Mo 12.606 -6.303 8.669", "Mo 14.181 -7.878 10.245", "Mo 15.757 -9.454 11.823", "Mo 17.334 -11.031 13.397", "Mo 18.908 -12.606 14.974", "W 15.757 -15.757 14.974"]}}, "guest_on_a_face_r2SCAN": {"face": "upper", "height_over_the_host's_outermost_atom_ang": -0.03, "neighbours_ang": "1 Mo at 2.473, 2 Mo at 2.655, 2 Mo at 2.804, 1 Mo at 2.818, 1 Mo at 3.042", "bader_charge_e": -0.23, "work_function_eV": {"upper_face": 4.07, "lower_face": 3.97}, "starts_on_the_coarser_mesh": [{"start": "one of the search's", "ended": "as the one given"}], "structure": {"cell_ang": [[6.303, 0.0, 0.0], [0.0, 6.303, 0.0], [0.0, 0.0, 26.7]], "atoms_ang": ["Mo 1.750 -1.403 6.363", "Mo 3.142 -3.161 7.795", "Mo 4.731 -4.725 9.409", "Mo 6.303 -6.303 10.962", "Mo 7.879 -7.879 12.553", "Mo 9.455 -9.455 14.128", "Mo 11.031 -11.031 15.718", "Mo 12.603 -12.609 17.274", "Mo 14.194 -14.168 18.881", "Mo 1.403 1.402 6.363", "Mo 3.162 0.010 7.794", "Mo 4.725 -1.579 9.410", "Mo 6.303 -3.151 10.962", "Mo 7.879 -4.728 12.553", "Mo 9.455 -6.303 14.128", "Mo 11.030 -7.879 15.721", "Mo 12.610 -9.448 17.273", "Mo 14.167 -11.045 18.878", "Mo 15.941 -12.398 20.333", "Mo 4.554 -1.750 6.363", "Mo 6.313 -3.142 7.794", "Mo 7.877 -4.730 9.410", "Mo 9.455 -6.303 10.962", "Mo 11.030 -7.879 12.553", "Mo 12.606 -9.455 14.128", "Mo 14.182 -11.030 15.717", "Mo 15.764 -12.602 17.273", "Mo 17.321 -14.194 18.892", "Mo 19.116 -15.574 20.333", "Mo 4.901 1.749 6.363", "Mo 6.294 -0.010 7.794", "Mo 7.882 -1.573 9.409", "Mo 9.454 -3.152 10.962", "Mo 11.030 -4.728 12.553", "Mo 12.606 -6.303 14.128", "Mo 14.181 -7.878 15.718", "Mo 15.755 -9.457 17.270", "Mo 17.346 -11.018 18.881", "Mo 18.729 -12.785 20.327", "W 15.596 -15.919 20.303"]}}, "clean_slab_r2SCAN": {"work_function_eV": 3.97, "largest_move_from_the_crystal's_sites_ang": 0.27, "gain_over_the_plane's_own_cell_by_reconstructing_J_per_m2": 0.15}, "rigid_opening_with_guests_r2SCAN": {"columns": ["opening_ang", "energy_J_per_m2", "traction_GPa", "largest_moment_muB"], "rows": ["0 | 0.0 | -0.41 | –", "0.25 | 0.433 | 32.0 | –", "0.45 | 1.19 | 42.1 | –", "0.65 | 2.064 | 44.3 | –", "0.9 | 3.148 | 41.7 | –", "1.4 | 4.937 | 30.2 | –", "2.2 | 6.594 | 12.8 | 0.65", "apart | 7.79 | – | 0.81"]}, "rigid_opening_clean_r2SCAN": {"columns": ["opening_ang", "energy_J_per_m2", "traction_GPa", "largest_moment_muB"], "rows": ["0 | 0.0 | -0.46 | –", "0.25 | 0.418 | 31.0 | –", "0.45 | 1.153 | 40.9 | –", "0.65 | 2.0 | 42.9 | –", "0.9 | 3.052 | 40.6 | –", "1.4 | 4.792 | 29.3 | –", "2.2 | 6.391 | 12.4 | 0.62", "apart | 7.573 | – | 0.74"]}, "notes_on_the_results": {"doubts": ["From either of two starts, a single point for PBEsol's value kept under half the moments of the state that it repeats, so it may be another magnetic state's.", "From either of two starts, a single point for RPBE's value kept under half the moments of the state that it repeats, so it may be another magnetic state's.", "r²SCAN gave the host's atoms at the faces moments of up to 0.81 μB, though the crystal isn't a magnet. It tends to overstate metals' magnetism."]}, "run_times": ["r²SCAN relaxation of the crystal, in VASP (1 atoms): 178 s on 16 vCPUs (AMD EPYC).", "a search of cuts and their faces on the learned potential PET-MAD (10 atoms): 68 s on 16 vCPUs (Intel Xeon).", "r²SCAN relaxation of a slab, in VASP (10 atoms): 504 s on 16 vCPUs (AMD EPYC).", "r²SCAN trial of moments, in VASP (10 atoms): 2,384 s on 16 vCPUs (AMD EPYC).", "r²SCAN relaxation of a slab, from a shake, in VASP (10 atoms): 1,091 s on 16 vCPUs (AMD EPYC).", "a search of faces in a wider cell on the learned potential PET-MAD (40 atoms): 252 s on 16 vCPUs (Intel Xeon).", "r²SCAN relaxation of a slab, in VASP, 3 runs (40 atoms): 1,081 to 4,927 s each on 32 vCPUs (AMD EPYC).", "r²SCAN trial of moments, in VASP, 3 runs (40 atoms): 2,781 to 8,440 s each on 32 vCPUs (AMD EPYC).", "r²SCAN relaxation of a slab, from a shake, in VASP (40 atoms): 6,433 s on 32 vCPUs (AMD EPYC).", "a search of a guest's sites on the learned potential PET-MAD (40 atoms): 93 s on 16 vCPUs (AMD EPYC).", "r²SCAN single point of the closed cell, in VASP, 3 runs (40 atoms): 1,000 to 1,833 s each on 32 vCPUs (AMD EPYC).", "r²SCAN single point of a slab, in VASP, 4 runs (40 atoms): 3,921 to 10,917 s each on 32 vCPUs (AMD EPYC, Intel Xeon).", "r²SCAN single point of a partly opened cut, in VASP, 12 runs (40 atoms): 1,085 to 7,817 s each on 32 vCPUs (AMD EPYC, Intel Xeon).", "PBEsol relaxation of the crystal, in VASP (1 atoms): 78 s on 16 vCPUs (AMD EPYC).", "PBEsol single point of the closed cell, in VASP, 2 runs (40 atoms): 855 to 1,177 s each on 32 vCPUs (AMD EPYC, Intel Xeon).", "PBEsol single point of a slab, in VASP, 6 runs (40 atoms): 1,782 to 7,221 s each on 32 vCPUs (AMD EPYC, Intel Xeon).", "PBEsol single point of a partly opened cut, in VASP, 2 runs (40 atoms): 907 to 1,575 s each on 32 vCPUs (AMD EPYC, Intel Xeon).", "RPBE relaxation of the crystal, in VASP (1 atoms): 36 s on 16 vCPUs (AMD EPYC).", "RPBE single point of the closed cell, in VASP, 2 runs (40 atoms): 942 to 978 s each on 32 vCPUs (AMD EPYC, Intel Xeon).", "RPBE single point of a slab, in VASP, 6 runs (40 atoms): 1,734 to 6,105 s each on 32 vCPUs (AMD EPYC, Intel Xeon).", "RPBE single point of a partly opened cut, in VASP, 2 runs (40 atoms): 847 to 1,477 s each on 32 vCPUs (AMD EPYC).", "r²SCAN+rVV10 single point of the closed cell, in VASP, 2 runs (40 atoms): 1,024 to 1,224 s each on 32 vCPUs (AMD EPYC).", "r²SCAN+rVV10 single point of a slab, in VASP, 4 runs (40 atoms): 1,966 to 5,608 s each on 32 vCPUs (AMD EPYC).", "r²SCAN+rVV10 single point of a partly opened cut, in VASP, 2 runs (40 atoms): 1,623 to 2,001 s each on 32 vCPUs (AMD EPYC, Intel Xeon).", "r²SCAN relaxation of the crystal with its guest, in VASP (40 atoms): 1,834 s on 32 vCPUs (Intel Xeon)."]}